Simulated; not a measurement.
{"formula": "CmI2Cl", "space_group": "C2/m", "property": "Bader charges", "method": {"name": "r²SCAN+rVV10, with Bader's analysis of the density", "program": "our DFT code", "known_error": "In our tests on over 100 crystals, our DFT code's and VASP's mean charges of an element differed by 0.01 e in the median, and by about 0.3 e at most, in perchlorates, where our DFT code's match a calculation with all the electrons."}, "notes": ["A Bader charge is not an oxidation state: in a salt it's usually smaller, and in an alloy it also counts how the atoms share the space.", "Our own script averages the atoms' charges, and gives any maximum of the density on a bond between two like atoms of a non-metal or metalloid to those atoms.", "The values leave out spin–orbit coupling.", "The remaining notes are on the crystal's structure and ground state.", "Nearly all the compounds of Cm from which the hull is built are copies of like elements' compounds, so a missing competing phase is likelier than usual.", "The gap of a halide in r²SCAN+rVV10 is typically 25 to 35% too narrow, by our tests.", "With spin–orbit coupling a gap in r²SCAN+rVV10 is usually too narrow, so it needn't be nearer the real one than the gap without.", "r²SCAN+rVV10 can choose the wrong magnetic order, or give one to a crystal that really has none."], "values": {"mean_charges_e": {"Cm": 1.88, "I": -0.59, "Cl": -0.69}, "mean_basin_volumes_Å3": {"Cm": 20.6, "I": 51.4, "Cl": 34.8}}, "structure": {"cell": {"a": 7.659, "b": 12.623, "c": 7.291, "beta": 108.99}, "sites": [["Cm", "4g", 0, 0.1617, 0], ["I", "8j", 0.2491, 0.1672, 0.7434], ["Cl", "4i", 0.1924, 0, 0.219]], "relaxed_in": "r²SCAN+rVV10", "starting_structure": "a guess, made by putting other elements into another crystal's structure, with its cell estimated from like compounds, by learned potentials and a fit to DFT's volumes"}, "ground_state": {"method": "r²SCAN+rVV10", "program": "our DFT code", "energy_above_hull_meV_per_atom": 57, "magnetic_order": "antiferromagnetic"}, "notes_on_the_results": {"notes": ["The basins leave out 5% of the cell, where the density is under 0.001 electrons per bohr³."]}, "run_times": {"this_property": ["Our DFT code, r²SCAN+rVV10 single point with Bader charges (8 atoms, 5×5×5 k-mesh, spin-polarised): 62 s on 16 vCPUs (Intel Xeon)."]}}